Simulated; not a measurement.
{"series": "Adsorption of the hydrogen halides on hydroxylated α-Al₂O₃(0001), with 15.3 bridging OH per nm²", "what_changes": "the halogen", "about": "These values are gathered from the members' own records, and the series may have further members that aren't given here. A pair of members is compared in the methods that have both. The methods disagree on it if two put it in opposite orders, each by more than any stated margin, and it's otherwise too close to tell if one is within that margin. Signs are counted likewise. A percentage is null where the mean size is within the margin. Agreement between methods doesn't show that they're right.", "quantities": [{"quantity": "adsorption energy, in eV", "methods_and_checks": ["Plane-wave PAW DFT, with one adsorbate in a periodic slab's cell. A learned potential proposed the poses, r²SCAN+rVV10 relaxed the best, and the other functionals took its lowest structure, which they relaxed again on metals and left as it was elsewhere, so another form may be lower in them. Each value is for the lowest structure found in which the adsorbate stays whole, counted from the clean slab and the free adsorbate, and is negative for binding. A member that reacted in every start, or in effect in its lowest structure, is missing. Reactions weren't searched for and no barrier was calculated, so a member with no remark on a lower product may be only metastable too. Members can also differ in their cell, as each one's coverage shows, and unlike surfaces in their slab's thickness and in how fully they're ended."], "members": [{"member": "HF", "note": "0.7 per nm²; hydrogen-bonded; its class is unchecked against measurements", "r²SCAN+rVV10": -0.95, "rev-vdW-DF2": -0.9, "RPBE-D3": -0.84, "HSE06-D3": -0.89, "ωB97M-V": -0.84}, {"member": "HCl", "note": "0.7 per nm²; hydrogen-bonded; the search also met a lower product of a reaction, at -1.04 eV in r²SCAN+rVV10; its class is unchecked against measurements", "r²SCAN+rVV10": -0.5, "rev-vdW-DF2": -0.45, "RPBE-D3": -0.46, "HSE06-D3": -0.51, "ωB97M-V": -0.38}, {"member": "HBr", "note": "0.7 per nm²; no bond to the surface; the search also met a lower product of a reaction, at -1.19 eV in r²SCAN+rVV10; its class is unchecked against measurements", "r²SCAN+rVV10": -0.31, "rev-vdW-DF2": -0.29, "RPBE-D3": -0.32, "HSE06-D3": -0.35, "ωB97M-V": -0.3}, {"member": "HI", "note": "0.7 per nm²; no bond to the surface; the search also met a lower product of a reaction, at -1.24 eV in r²SCAN+rVV10; its class is unchecked against measurements", "r²SCAN+rVV10": -0.43, "rev-vdW-DF2": -0.41, "RPBE-D3": -0.45, "HSE06-D3": -0.51, "ωB97M-V": -0.43}], "agreement": {"margin": 0.05, "all methods": {"on_each_member's_sign": {"agree": 4, "disagree": 0}, "on_each_pair's_order": {"agree": 5, "disagree": 0, "too_close_to_tell": 1}}, "rev-vdW-DF2 against r²SCAN+rVV10": {"on_each_member's_sign": {"agree": 4, "disagree": 0}, "on_each_pair's_order": {"agree": 5, "disagree": 0, "too_close_to_tell": 1}, "mean_difference": 0.035, "mean_absolute_difference_as_percent_of_the_mean_size": 6.4, "mean_absolute_difference_in_changes_between_members_as_percent_of_their_mean_size": 6.0}, "RPBE-D3 against r²SCAN+rVV10": {"on_each_member's_sign": {"agree": 4, "disagree": 0}, "on_each_pair's_order": {"agree": 5, "disagree": 0, "too_close_to_tell": 1}, "mean_difference": 0.03, "mean_absolute_difference_as_percent_of_the_mean_size": 8.2, "mean_absolute_difference_in_changes_between_members_as_percent_of_their_mean_size": 22.1}, "HSE06-D3 against r²SCAN+rVV10": {"on_each_member's_sign": {"agree": 4, "disagree": 0}, "on_each_pair's_order": {"agree": 5, "disagree": 0, "too_close_to_tell": 1}, "mean_difference": -0.0175, "mean_absolute_difference_as_percent_of_the_mean_size": 8.7, "mean_absolute_difference_in_changes_between_members_as_percent_of_their_mean_size": 22.6}, "ωB97M-V against r²SCAN+rVV10": {"on_each_member's_sign": {"agree": 4, "disagree": 0}, "on_each_pair's_order": {"agree": 5, "disagree": 0, "too_close_to_tell": 1}, "mean_difference": 0.06, "mean_absolute_difference_as_percent_of_the_mean_size": 11.0, "mean_absolute_difference_in_changes_between_members_as_percent_of_their_mean_size": 23.1}}}]}